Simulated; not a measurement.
{"subject": "Diffusion of Ti along the coincidence interface of Ir(111) with Ti-terminated TiN(111)", "series": ["Solutes and the host's own atoms diffusing along the coincidence interface of Ir(111) with Ti-terminated TiN(111), in which the moving element changes", "Diffusion of Ti along interfaces of Ir (fcc), in which the liner or cap changes"], "method": "Plane-wave PAW r²SCAN, at a cutoff of 570 eV, with no spin–orbit coupling, zero-point energy, tunnelling or entropy. The periodic cell has 187 sites and one defect, 10.9 Å from its images. Its size is fixed, as are the atoms at its second interface, 13.4 Å away through the Ir and 9.4 Å on the other side. The perfect crystal's cell has 108 sites, and meshes that are about as dense. A learned potential proposed the defect's forms and the hops between them, some of several atoms at once, from 4.5 Å into the Ir, where heights are negative, to 1.0 Å beyond the interface. The guest wasn't tried on the sites of the TiN or inside that, where it may lie lower. An optimiser of ours then relaxed on r²SCAN's forces the forms that might be lowest, and the forms and saddles of the lowest routes, aiming at 0.03 eV/Å, on 4 k-points and with a Gaussian smearing of 0.25 eV. Those runs had no spin. It passed by those of the host's hops that the potential, corrected by the case's DFT results, put about 0.3 eV or more under their route's top. Hops in which atoms pass from site to site in a ring round the cell were left out. Each relaxed hop was traced from end to end, in steps that move no atom by more than about 1 Å, so a short one may have no points but its ends and its top. No frequencies were calculated. Each energy is a single point on 25 k-points, with a search for lower electronic states, extrapolated from a smearing of 0.15 eV. There the program solves a few k-points and interpolates to the rest, and the search's trials take a coarser mesh. The other methods are such single points on r²SCAN's deciding structures, on 25 k-points, scaled to their own volume of Ir: PBEsol (480 eV, lengths × 0.9959) and RPBE (480 eV, lengths × 1.011). Lengths, charges and moments are r²SCAN's. A route is a chain of hops that carries Ti on without end, at least partly along the named direction, and its migration barrier is its highest point over that defect's lowest form. A guest and its vacancy or extra atom travel together, within about half the cell's width, so routes on which they part are left out. Each activation energy counts from the lowest state in its own cell, so where the interface binds the mover it can have a higher one than the crystal and still carry more. An activation energy adds the cost of forming that defect from the lowest state of Ti in the same cell, with the host's atoms taken from or given to the perfect crystal.", "known_errors": "In random cases without a gap, a second search, twice as hard and on another potential, changed the easiest direction's value by 0.03 eV on average (2% of the mean value), and by over 0.1 eV in 4 of 32, and the other direction's by 0.02 eV on average (1% of the mean value), and by over 0.1 eV in 3 of 32. In tests, mostly of metals' grain boundaries, a new search in a cell of about twice the area changed the easiest direction's value by 0.15 eV on average (8% of the mean value), and by over 0.1 eV in 7 of 12, and the other direction's by 0.13 eV on average (6% of the mean value), and by over 0.1 eV in 3 of 11. One ordered boundary or interface at 0 K isn't a real one, which is more disordered and has many routes.", "lab_check": "This sort missed its lab check, of activation energies along wires' interfaces. Differences between liners or caps were off by 0.39 eV, or 128% of their measured size. Real liners and caps are often amorphous, and ours are crystals.", "clean_interface": {"method": "r²SCAN", "surface_cells_of_wire_and_partner": [16, 13], "angle_between_their_shortest_lattice_vectors_deg": 13.9, "wire_strain_percent": 0, "partner_principal_strains_percent": [0.8, 0.8], "wire_thickness_A": 13.4, "partner_thickness_A": 9.4, "wire_atoms_in_a_full_layer": 16, "wire_atoms_added_at_the_interface": 0, "wires_outer_layers": [{"atoms": 16, "spacing_from_the_partners_first_layer_A": 2.2}], "pairs_across_the_interface": {"Ir-N": {"shortest_A": 3.36}, "Ir-Ti": {"shortest_A": 2.41, "within_3.61_A": {"pairs_per_nm2": 46.9, "mean_A": 2.88}}}, "work_of_separation_J_m2": 5.85, "work_of_parting_one_layer_within_the_wire_J_m2": 3.65, "found_by": "learned potentials' searches over translations and the number of the wire's atoms, with the lowest forms relaxed in r²SCAN. The orientation and termination were chosen, and the interface was kept sharp."}, "doubts": ["Some of these results are doubtful; see the notes after them."], "in_the_perfect_crystal": [{"defect": "Ti on a site", "searched": {"PET-MAD": {"starts": 5, "forms": 1}, "r²SCAN": {"forms": 1}}, "forms": [{"form": "A", "Ti": {"neighbours_A": {"Ir": [2.7, 2.7, 2.7, 2.7, 2.7, 2.71, 2.71, 2.71, 2.71, 2.71, 2.71, 2.71]}, "next_atom_beyond_those_A": 3.83, "Voronoi_volume_A3": 14.0, "from_the_nearest_Ir_site_A": 0.0, "Bader_charge_e": 1.62}, "over_the_lowest_form_eV": {"r²SCAN": 0.0}}], "lowest_form_over_the_lowest_state_of_Ti_here_eV": {"r²SCAN": 0.0, "PBEsol": 0.0, "RPBE": 0.0}}, {"defect": "Ti in place of Ir, with one Ir vacancy", "searched": {"PET-MAD": {"starts": 20, "forms": 6, "paths": 14}, "r²SCAN": {"forms": 5, "paths": 3, "further_tops_looked_at": 3}}, "forms": [{"form": "A", "Ti": {"neighbours_A": {"Ir": [2.68, 2.68, 2.68, 2.68, 2.71, 2.71, 2.71, 2.72, 2.73, 2.73, 2.73, 2.78]}, "next_atom_beyond_those_A": 3.8, "Voronoi_volume_A3": 14.1, "from_the_nearest_Ir_site_A": 0.05, "Bader_charge_e": 1.63}, "emptiest_Ir_site_before_it_was_emptied": {"neighbours_A": {"Ir": [2.72, 2.72, 2.72, 2.72, 2.72, 2.72, 2.72, 2.72, 2.72, 2.72, 2.72, 2.72]}, "next_atom_beyond_those_A": 3.84, "Voronoi_volume_A3": 14.2}, "nearest_atom_to_that_site_now_A": 2.68, "Ti_to_that_A": 5.38, "over_the_lowest_form_eV": {"r²SCAN": 0.0}}, {"form": "B", "Ti": {"neighbours_A": {"Ir": [2.7, 2.7, 2.7, 2.7, 2.71, 2.71, 2.71, 2.71, 2.71, 2.71, 2.71, 2.71]}, "next_atom_beyond_those_A": 3.83, "Voronoi_volume_A3": 14.0, "from_the_nearest_Ir_site_A": 0.0, "Bader_charge_e": 1.62}, "emptiest_Ir_site_before_it_was_emptied": {"neighbours_A": {"Ir": [2.72, 2.72, 2.72, 2.72, 2.72, 2.72, 2.72, 2.72, 2.72, 2.72, 2.72, 2.72]}, "next_atom_beyond_those_A": 3.84, "Voronoi_volume_A3": 14.2}, "nearest_atom_to_that_site_now_A": 2.66, "Ti_to_that_A": 7.19, "over_the_lowest_form_eV": {"r²SCAN": 0.06}}, {"form": "C", "Ti": {"neighbours_A": {"Ir": [2.7, 2.7, 2.7, 2.7, 2.7, 2.7, 2.7, 2.71, 2.71, 2.71, 2.73, 2.73]}, "next_atom_beyond_those_A": 3.83, "Voronoi_volume_A3": 14.0, "from_the_nearest_Ir_site_A": 0.0, "Bader_charge_e": 1.62}, "emptiest_Ir_site_before_it_was_emptied": {"neighbours_A": {"Ir": [2.72, 2.72, 2.72, 2.72, 2.72, 2.72, 2.72, 2.72, 2.72, 2.72, 2.72, 2.72]}, "next_atom_beyond_those_A": 3.84, "Voronoi_volume_A3": 14.2}, "nearest_atom_to_that_site_now_A": 2.67, "Ti_to_that_A": 4.71, "over_the_lowest_form_eV": {"r²SCAN": 0.2}}, {"form": "D", "Ti": {"neighbours_A": {"Ir": [2.66, 2.66, 2.66, 2.66, 2.69, 2.69, 2.75, 2.75, 2.75, 2.75, 2.79]}, "next_atom_beyond_those_A": 3.73, "Voronoi_volume_A3": 15.3, "from_the_nearest_Ir_site_A": 0.1, "Bader_charge_e": 1.62}, "emptiest_Ir_site_before_it_was_emptied": {"neighbours_A": {"Ir": [2.72, 2.72, 2.72, 2.72, 2.72, 2.72, 2.72, 2.72, 2.72, 2.72, 2.72, 2.72]}, "next_atom_beyond_those_A": 3.84, "Voronoi_volume_A3": 14.2}, "nearest_atom_to_that_site_now_A": 2.62, "Ti_to_that_A": 2.62, "over_the_lowest_form_eV": {"r²SCAN": 0.29}}], "lowest_form_over_the_lowest_state_of_Ti_here_eV": {"r²SCAN": 1.58, "PBEsol": 1.83, "RPBE": 1.5}, "main_hops": [{"hop": 1, "between_forms": ["D", "D"], "atoms_that_move_A": [["Ti", 2.52]], "Ti_at_the_top": {"neighbours_A": {"Ir": [2.44, 2.45, 2.45, 2.45]}, "next_atom_beyond_those_A": 2.96, "Voronoi_volume_A3": 17.6, "Bader_charge_e": 1.63}, "top_over_its_two_ends_eV": {"r²SCAN": [1.57, 1.57]}, "top_over_the_lowest_form_eV": {"r²SCAN": 1.87}}, {"hop": 2, "between_forms": ["A", "C"], "atoms_that_move_A": [["Ir", 2.66]], "Ir_at_the_top": {"neighbours_A": {"Ir": [2.47, 2.49, 2.49, 2.52, 2.88, 2.88, 2.92, 2.93]}, "next_atom_beyond_those_A": 3.58, "Voronoi_volume_A3": 17.7, "Bader_charge_e": 0.09}, "top_over_its_two_ends_eV": {"r²SCAN": [2.79, 2.6]}, "top_over_the_lowest_form_eV": {"r²SCAN": 2.79}}, {"hop": 3, "between_forms": ["C", "D"], "atoms_that_move_A": [["Ir", 2.66]], "Ir_at_the_top": {"neighbours_A": {"Ir": [2.48, 2.49, 2.49, 2.51, 2.85, 2.9, 2.93, 2.97]}, "next_atom_beyond_those_A": 3.52, "Voronoi_volume_A3": 17.7, "Bader_charge_e": 0.06}, "top_over_its_two_ends_eV": {"r²SCAN": [2.66, 2.56]}, "top_over_the_lowest_form_eV": {"r²SCAN": 2.86}}], "lowest_route_in_any_direction": {"hops_in_a_repeat": 7, "repeat_A": 2.72, "highest_hop": 3, "migration_barrier_eV": {"r²SCAN": 2.86, "PBEsol": 2.97, "RPBE": 2.66}}}, {"defect": "Ti as an interstitial, or on a site beside an interstitial Ir atom", "not_calculated": "The learned potential put this defect's forms, and any routes that it found, over 1 eV above another's."}], "at_the_interface": [{"defect": "Ti on a site", "searched": {"PET-MAD": {"starts": 28, "forms": 12}, "r²SCAN": {"forms": 6}}, "forms": [{"form": "A", "Ti": {"height_A": -3.31, "neighbours_A": {"Ir": [2.69, 2.69, 2.69, 2.7, 2.71, 2.71, 2.72, 2.73, 2.73, 2.74, 2.77, 2.77]}, "next_atom_beyond_those_A": 3.79, "Voronoi_volume_A3": 14.2, "from_the_nearest_Ir_site_A": 0.05, "Bader_charge_e": 1.61}, "over_the_lowest_form_eV": {"r²SCAN": 0.0}}, {"form": "B", "Ti": {"height_A": -3.29, "neighbours_A": {"Ir": [2.68, 2.69, 2.7, 2.7, 2.71, 2.73, 2.74, 2.74, 2.75, 2.76, 2.76, 2.77]}, "next_atom_beyond_those_A": 3.75, "Voronoi_volume_A3": 14.3, "from_the_nearest_Ir_site_A": 0.06, "Bader_charge_e": 1.61}, "over_the_lowest_form_eV": {"r²SCAN": 0.05}}, {"form": "C", "Ti": {"height_A": -3.35, "neighbours_A": {"Ir": [2.64, 2.68, 2.68, 2.71, 2.71, 2.72, 2.73, 2.73, 2.74, 2.74, 2.75, 2.79]}, "next_atom_beyond_those_A": 3.81, "Voronoi_volume_A3": 14.2, "from_the_nearest_Ir_site_A": 0.04, "Bader_charge_e": 1.61}, "over_the_lowest_form_eV": {"r²SCAN": 0.09}}], "lowest_form_over_the_lowest_state_of_Ti_here_eV": {"r²SCAN": 0.0, "PBEsol": 0.0, "RPBE": 0.0}}, {"defect": "Ti in place of Ir, with one Ir vacancy", "searched": {"PET-MAD": {"starts": 292, "forms": 286, "paths": 716}, "r²SCAN": {"forms": 37, "paths": 14, "further_tops_looked_at": 19}}, "forms": [{"form": "A", "Ti": {"height_A": -3.32, "neighbours_A": {"Ir": [2.68, 2.7, 2.7, 2.71, 2.71, 2.72, 2.72, 2.72, 2.73, 2.74, 2.77, 2.78]}, "next_atom_beyond_those_A": 3.81, "Voronoi_volume_A3": 14.3, "from_the_nearest_Ir_site_A": 0.04, "Bader_charge_e": 1.63}, "emptiest_Ir_site_before_it_was_emptied": {"height_A": -3.39, "neighbours_A": {"Ir": [2.67, 2.68, 2.69, 2.7, 2.71, 2.71, 2.72, 2.74, 2.74, 2.74, 2.78, 2.8]}, "next_atom_beyond_those_A": 3.8, "Voronoi_volume_A3": 14.3}, "nearest_atom_to_that_site_now_A": 2.45, "Ti_to_that_A": 5.42, "over_the_lowest_form_eV": {"r²SCAN": 0.0}}, {"form": "B", "Ti": {"height_A": -3.32, "neighbours_A": {"Ir": [2.69, 2.69, 2.69, 2.7, 2.7, 2.71, 2.72, 2.73, 2.74, 2.74, 2.77, 2.77]}, "next_atom_beyond_those_A": 3.8, "Voronoi_volume_A3": 14.2, "from_the_nearest_Ir_site_A": 0.05, "Bader_charge_e": 1.63}, "emptiest_Ir_site_before_it_was_emptied": {"height_A": -3.38, "neighbours_A": {"Ir": [2.69, 2.7, 2.7, 2.71, 2.71, 2.72, 2.72, 2.72, 2.74, 2.75, 2.75, 2.76]}, "next_atom_beyond_those_A": 3.77, "Voronoi_volume_A3": 14.3}, "nearest_atom_to_that_site_now_A": 2.53, "Ti_to_that_A": 5.37, "over_the_lowest_form_eV": {"r²SCAN": 0.07}}, {"form": "C", "Ti": {"height_A": -3.3, "neighbours_A": {"Ir": [2.69, 2.69, 2.69, 2.7, 2.71, 2.71, 2.71, 2.72, 2.74, 2.75, 2.76, 2.78]}, "next_atom_beyond_those_A": 3.79, "Voronoi_volume_A3": 14.2, "from_the_nearest_Ir_site_A": 0.06, "Bader_charge_e": 1.61}, "emptiest_Ir_site_before_it_was_emptied": {"height_A": -3.42, "neighbours_A": {"Ir": [2.68, 2.68, 2.68, 2.69, 2.69, 2.69, 2.72, 2.72, 2.72, 2.74, 2.74, 2.74]}, "next_atom_beyond_those_A": 3.82, "Voronoi_volume_A3": 14.0}, "nearest_atom_to_that_site_now_A": 2.55, "Ti_to_that_A": 4.72, "over_the_lowest_form_eV": {"r²SCAN": 0.07}}, {"form": "D", "Ti": {"height_A": -3.31, "neighbours_A": {"Ir": [2.67, 2.69, 2.7, 2.71, 2.71, 2.72, 2.73, 2.75, 2.76, 2.78, 2.82]}, "next_atom_beyond_those_A": 3.7, "Voronoi_volume_A3": 15.6, "from_the_nearest_Ir_site_A": 0.09, "Bader_charge_e": 1.62}, "emptiest_Ir_site_before_it_was_emptied": {"height_A": -3.35, "neighbours_A": {"Ir": [2.69, 2.7, 2.7, 2.71, 2.71, 2.72, 2.73, 2.73, 2.74, 2.76, 2.79, 2.81]}, "next_atom_beyond_those_A": 3.8, "Voronoi_volume_A3": 14.4}, "nearest_atom_to_that_site_now_A": 2.6, "Ti_to_that_A": 2.68, "over_the_lowest_form_eV": {"r²SCAN": 0.76}}, {"form": "E", "Ti": {"height_A": -3.31, "neighbours_A": {"Ir": [2.67, 2.69, 2.69, 2.71, 2.72, 2.72, 2.72, 2.72, 2.76, 2.8, 2.8]}, "next_atom_beyond_those_A": 3.76, "Voronoi_volume_A3": 15.5, "from_the_nearest_Ir_site_A": 0.08, "Bader_charge_e": 1.62}, "emptiest_Ir_site_before_it_was_emptied": {"height_A": -3.35, "neighbours_A": {"Ir": [2.69, 2.7, 2.72, 2.72, 2.72, 2.72, 2.73, 2.75, 2.75, 2.76, 2.78, 2.79]}, "next_atom_beyond_those_A": 3.82, "Voronoi_volume_A3": 14.5}, "nearest_atom_to_that_site_now_A": 2.65, "Ti_to_that_A": 2.69, "over_the_lowest_form_eV": {"r²SCAN": 0.78}}, {"form": "F", "Ti": {"height_A": -3.29, "neighbours_A": {"Ir": [2.66, 2.67, 2.7, 2.71, 2.71, 2.73, 2.73, 2.74, 2.74, 2.75, 2.77, 2.77]}, "next_atom_beyond_those_A": 3.77, "Voronoi_volume_A3": 14.3, "from_the_nearest_Ir_site_A": 0.1, "Bader_charge_e": 1.61}, "emptiest_Ir_site_before_it_was_emptied": {"height_A": -1.1, "neighbours_A": {"Ti": [2.43, 3.06, 3.12], "Ir": [2.65, 2.69, 2.71, 2.74, 2.74, 2.75, 2.75, 2.76, 2.8]}, "next_atom_beyond_those_A": 3.67, "Voronoi_volume_A3": 14.6}, "nearest_atom_to_that_site_now_A": 2.25, "Ti_to_that_A": 3.97, "over_the_lowest_form_eV": {"r²SCAN": 0.78}}], "lowest_form_over_the_lowest_state_of_Ti_here_eV": {"r²SCAN": 1.19, "PBEsol": 1.49, "RPBE": 1.14}, "main_hops": [{"hop": 1, "between_forms": ["E", "D"], "atoms_that_move_A": [["Ti", 2.61]], "Ti_at_the_top": {"height_A": -3.32, "neighbours_A": {"Ir": [2.44, 2.45, 2.48, 2.52, 2.91, 2.93, 2.97, 2.97]}, "next_atom_beyond_those_A": 3.56, "Voronoi_volume_A3": 17.8, "Bader_charge_e": 1.61}, "top_over_its_two_ends_eV": {"r²SCAN": [1.49, 1.51]}, "top_over_the_lowest_form_eV": {"r²SCAN": 2.27}}, {"hop": 2, "between_forms": ["one that isn't listed", "one that isn't listed"], "atoms_that_move_A": [["Ir", 2.67]], "Ir_at_the_top": {"height_A": -2.23, "neighbours_A": {"Ir": [2.52, 2.53, 2.53, 2.54]}, "next_atom_beyond_those_A": 2.89, "Voronoi_volume_A3": 17.6, "Bader_charge_e": -0.09}, "top_over_the_lowest_form_eV": {"r²SCAN": 2.66}}, {"hop": 3, "between_forms": ["one that isn't listed", "one that isn't listed"], "atoms_that_move_A": [["Ir", 2.66]], "Ir_at_the_top": {"height_A": -2.22, "neighbours_A": {"Ir": [2.51, 2.53, 2.54, 2.55]}, "next_atom_beyond_those_A": 2.86, "Voronoi_volume_A3": 17.7, "Bader_charge_e": -0.09}, "top_over_the_lowest_form_eV": {"r²SCAN": 2.66}}, {"hop": 4, "between_forms": ["D", "one that isn't listed"], "atoms_that_move_A": [["Ir", 2.8]], "Ir_at_the_top": {"height_A": -2.22, "neighbours_A": {"Ir": [2.51, 2.51, 2.54, 2.56, 2.76, 2.87, 2.9, 2.97]}, "next_atom_beyond_those_A": 3.23, "Voronoi_volume_A3": 17.6, "Bader_charge_e": -0.06}, "top_over_the_lowest_form_eV": {"r²SCAN": 2.67}}, {"hop": 5, "between_forms": ["E", "F"], "atoms_that_move_A": [["Ir", 2.64]], "Ir_at_the_top": {"height_A": -2.26, "neighbours_A": {"Ir": [2.52, 2.54, 2.54, 2.54]}, "next_atom_beyond_those_A": 2.83, "Voronoi_volume_A3": 17.7, "Bader_charge_e": -0.15}, "top_over_its_two_ends_eV": {"r²SCAN": [1.89, 1.89]}, "top_over_the_lowest_form_eV": {"r²SCAN": 2.67}}], "lowest_route_along_[-101]": {"hops_in_a_repeat": 34, "repeat_A": {"[-101]": 10.88, "[1-21]": 0.0}, "highest_hop": 5, "migration_barrier_eV": {"r²SCAN": 2.67, "PBEsol": 2.67, "RPBE": 2.46}}, "lowest_route_along_[1-21]": {"hops_in_a_repeat": 34, "repeat_A": {"[-101]": 5.44, "[1-21]": 9.42}, "highest_hop": 5, "migration_barrier_eV": {"r²SCAN": 2.67, "PBEsol": 2.67, "RPBE": 2.46}}}, {"defect": "Ti as an interstitial, or on a site beside an interstitial Ir atom", "not_calculated": "The learned potential put this defect's forms, and any routes that it found, over 1 eV above another's."}], "result": {"in the perfect crystal": {"carried_in_r²SCAN_by": "Ti in place of Ir, with one Ir vacancy", "activation_energy_eV": {"r²SCAN": 4.43, "PBEsol": 4.8, "RPBE": 4.16}}, "along [-101]": {"carried_in_r²SCAN_by": "Ti in place of Ir, with one Ir vacancy", "activation_energy_eV": {"r²SCAN": 3.86, "PBEsol": 4.15, "RPBE": 3.6}}, "along [1-21]": {"carried_in_r²SCAN_by": "Ti in place of Ir, with one Ir vacancy", "activation_energy_eV": {"r²SCAN": 3.86, "PBEsol": 4.15, "RPBE": 3.6}}, "segregation_energy_eV_negative_if_bound": {"r²SCAN": 0.18, "PBEsol": 0.14, "RPBE": 0.15}, "easiest_top_over_the_lowest_state_in_the_perfect_crystal_eV": {"r²SCAN": 4.05, "PBEsol": 4.29, "RPBE": 3.75}, "easiest_direction_less_the_perfect_crystal_eV": {"r²SCAN": -0.57, "PBEsol": -0.64, "RPBE": -0.55}, "agreement": "The methods agree on the sign. In r²SCAN, PBEsol and RPBE the activation energy is lower along the interface. They span 0.09 eV, or 14% of the largest.", "with_the_segregation_energy_counted": {"about": "That difference plus the segregation energy is the change in the activation energy of the flux of Ti, while it's dilute and in equilibrium with the perfect crystal. A strongly bound one soon fills its sites, and then gains less.", "easiest_direction_less_the_perfect_crystal_eV": {"r²SCAN": -0.39, "PBEsol": -0.5, "RPBE": -0.41}, "agreement": "The methods agree on the sign. In r²SCAN, PBEsol and RPBE that flux has a lower activation energy along the interface. They span 0.11 eV, or 22% of the largest."}, "log10_rates": {"about": "The common logarithm of (kT/h) exp(−E/kT), per second, with that activation energy as E. The prefactor is assumed, and entropies and correlation are left out, so it may be off by a few powers of ten.", "at_100_C": {"easiest direction": {"r²SCAN": -39.2, "PBEsol": -43.2, "RPBE": -35.7, "spread": 7.5}, "perfect crystal": {"r²SCAN": -46.9, "PBEsol": -51.9, "RPBE": -43.3, "spread": 8.6}}, "at_400_C": {"easiest direction": {"r²SCAN": -15.8, "PBEsol": -17.9, "RPBE": -13.8, "spread": 4.1}, "perfect crystal": {"r²SCAN": -20.0, "PBEsol": -22.8, "RPBE": -18.0, "spread": 4.8}}}}, "structures": {"of": "Ti in place of Ir, with one Ir vacancy, at the interface, relaxed in r²SCAN", "cell_A": [[10.8748, 0.0, 0.0], [-5.4374, 9.4178, 0.0], [5.4374, -3.1393, 22.7769]], "interface_at_z_A": 11.39, "symbols": "N N N N N N N N N N N N N Ti Ti Ti Ti Ti Ti Ti Ti Ti Ti Ti Ti Ti Ir Ir Ir Ir Ir Ir Ir Ir Ir Ir Ir Ir Ir Ir Ir Ir Ti Ti Ti Ti Ti Ti Ti Ti Ti Ti Ti Ti Ti N N N N N N N N N N N N N Ti Ti Ti Ti Ti Ti Ti Ti Ti Ti Ti Ti Ti N N N N N N N N N N N N N Ti Ti Ti Ti Ti Ti Ti Ti Ti Ti Ti Ti Ti Ir Ir Ir Ir Ir Ir Ir Ir Ir Ir Ir Ir Ir Ir Ir Ir Ir Ir Ir Ir Ir Ir Ir Ir Ir Ir Ir Ir Ir Ir Ir Ir Ir Ir Ir Ir Ir Ir Ir Ir Ir Ir Ir Ir Ir Ir Ir Ir Ir Ir Ir Ir Ir Ir Ir Ir Ir Ir Ir Ir Ir Ir Ir Ir Ir Ir Ir Ir Ir Ir Ir Ir Ir Ir Ir Ir Ir Ir Ti", "lowest_form_A": [[10.06, 3.41, 18.51], [12.15, 1.18, 18.54], [2.07, 4.09, 18.52], [14.24, -1.0, 18.51], [4.22, 1.89, 18.58], [4.96, 4.81, 18.58], [-0.0, 6.28, 18.48], [6.3, -0.26, 18.52], [7.12, 2.71, 18.58], [7.94, 5.58, 18.52], [8.32, -2.42, 18.51], [9.21, 0.51, 18.54], [11.26, -1.7, 18.54], [8.82, 2.23, 19.69], [10.87, -0.0, 19.68], [11.68, 2.86, 19.7], [12.95, -2.13, 19.7], [2.96, 0.66, 19.69], [3.66, 3.53, 19.69], [9.62, 5.13, 19.69], [5.07, -1.48, 19.69], [5.98, 1.4, 19.69], [6.66, 4.48, 19.69], [1.62, 5.77, 19.69], [8.0, -0.73, 19.7], [4.53, 6.53, 19.69], [-0.0, 6.28, 21.84], [4.01, -0.76, 21.88], [2.68, 1.65, 21.89], [1.41, 3.98, 21.88], [2.77, 6.32, 21.88], [6.72, -0.77, 21.88], [5.36, 1.6, 22.01], [4.14, 3.97, 22.01], [5.53, 6.27, 21.89], [9.54, -0.8, 21.83], [8.1, 1.49, 21.89], [6.81, 3.85, 22.01], [8.18, 6.21, 21.88], [12.23, -0.75, 21.83], [10.84, 1.55, 21.83], [9.53, 3.86, 21.88], [7.5, 7.2, 12.49], [9.68, 4.95, 12.39], [4.92, -1.38, 12.5], [0.9, 2.9, 12.48], [1.78, 5.89, 12.49], [7.94, -0.66, 12.5], [2.87, 0.74, 12.48], [3.81, 3.66, 12.5], [4.63, 6.56, 12.48], [10.88, 0.01, 12.5], [5.8, 1.5, 12.48], [6.69, 4.31, 12.46], [8.81, 2.14, 12.47], [-1.68, 6.72, 13.58], [0.47, 4.61, 13.6], [1.22, 7.53, 13.6], [2.54, 2.42, 13.67], [3.37, 5.33, 13.68], [9.6, -1.18, 13.65], [4.58, 0.27, 13.66], [5.44, 3.16, 13.69], [6.26, 6.01, 13.66], [12.54, -0.51, 13.64], [7.51, 1.01, 13.66], [8.39, 3.86, 13.62], [10.49, 1.71, 13.64], [7.96, 5.55, 14.82], [10.05, 3.39, 14.83], [-0.0, 6.28, 14.79], [12.14, 1.21, 14.87], [2.1, 4.11, 14.84], [2.93, 7.02, 14.85], [3.33, -0.97, 14.84], [4.19, 1.93, 14.86], [5.02, 4.84, 14.86], [11.28, -1.69, 14.86], [6.27, -0.22, 14.84], [7.12, 2.68, 14.84], [9.2, 0.51, 14.87], [9.62, 5.08, 16.06], [11.72, 2.9, 16.08], [1.67, 5.8, 16.07], [2.94, 0.72, 16.09], [3.77, 3.62, 16.11], [4.59, 6.52, 16.1], [5.02, -1.45, 16.07], [5.86, 1.46, 16.11], [6.69, 4.35, 16.1], [12.96, -2.18, 16.08], [7.94, -0.71, 16.08], [8.79, 2.19, 16.09], [10.88, 0.0, 16.09], [8.37, 3.88, 17.33], [10.47, 1.7, 17.31], [0.43, 4.59, 17.32], [12.54, -0.5, 17.31], [2.51, 2.4, 17.33], [3.33, 5.31, 17.34], [9.2, 6.75, 17.32], [4.61, 0.23, 17.34], [5.44, 3.14, 17.37], [6.26, 6.04, 17.33], [6.68, -1.93, 17.32], [7.54, 0.98, 17.33], [9.61, -1.2, 17.32], [-4.08, 8.65, 1.38], [-0.03, 1.55, 1.38], [-1.41, 3.91, 1.4], [-2.73, 6.32, 1.41], [-1.35, 8.66, 1.41], [2.7, 1.56, 1.37], [1.32, 3.89, 1.4], [-0.01, 6.28, 1.44], [1.39, 8.6, 1.41], [5.45, 1.56, 1.38], [4.06, 3.89, 1.37], [2.74, 6.23, 1.41], [4.1, 8.61, 1.4], [8.16, 1.55, 1.38], [6.78, 3.94, 1.37], [5.44, 6.28, 1.37], [-2.73, 7.85, 3.62], [1.35, 0.78, 3.6], [-0.03, 3.12, 3.6], [-1.38, 5.48, 3.61], [-0.0, 7.83, 3.6], [4.07, 0.79, 3.61], [2.7, 3.13, 3.58], [1.35, 5.47, 3.61], [2.73, 7.82, 3.6], [6.79, 0.77, 3.6], [5.43, 3.13, 3.6], [4.08, 5.46, 3.61], [5.44, 7.83, 3.61], [9.5, 0.76, 3.6], [8.14, 3.13, 3.58], [6.79, 5.48, 3.61], [-1.38, 7.04, 5.82], [2.71, -0.04, 5.84], [1.35, 2.32, 5.81], [-0.04, 4.68, 5.81], [1.34, 7.05, 5.8], [5.44, -0.0, 5.83], [4.08, 2.32, 5.84], [2.7, 4.67, 5.81], [4.07, 7.04, 5.83], [8.15, -0.01, 5.82], [6.77, 2.33, 5.85], [5.43, 4.7, 5.84], [6.8, 7.04, 5.87], [10.86, -0.02, 5.83], [9.48, 2.34, 5.81], [8.13, 4.71, 5.83], [-0.01, 6.26, 7.96], [4.08, -0.79, 8.01], [2.72, 1.55, 8.04], [1.33, 3.87, 8.01], [2.7, 6.22, 8.02], [6.81, -0.8, 8.0], [4.06, 3.88, 8.04], [5.4, 6.24, 8.05], [9.51, -0.82, 8.04], [8.12, 1.55, 8.03], [6.76, 3.94, 8.02], [12.23, -0.79, 8.05], [10.84, 1.55, 8.04], [9.45, 3.92, 7.99], [1.24, 5.43, 10.19], [0.0, 7.8, 10.15], [4.12, 0.77, 10.3], [2.67, 3.08, 10.3], [3.97, 5.42, 10.33], [2.72, 7.76, 10.29], [6.83, 0.73, 10.31], [5.41, 3.14, 10.35], [6.79, 5.56, 10.26], [5.45, 7.85, 10.33], [9.49, 0.73, 10.34], [8.1, 3.2, 10.27], [-1.54, 5.61, 10.02], [-2.7, 7.91, 10.29], [1.29, 0.81, 10.36], [-0.12, 3.13, 10.28], [5.44, 1.56, 8.06]], "top_of_the_easiest_route_A": [[10.06, 3.41, 18.51], [12.15, 1.18, 18.54], [2.07, 4.09, 18.52], [14.24, -1.0, 18.51], [4.22, 1.89, 18.58], [4.96, 4.81, 18.58], [-0.0, 6.28, 18.48], [6.3, -0.26, 18.52], [7.12, 2.71, 18.58], [7.94, 5.58, 18.52], [8.32, -2.42, 18.51], [9.21, 0.51, 18.54], [11.26, -1.7, 18.54], [8.82, 2.23, 19.69], [10.87, -0.0, 19.68], [11.68, 2.86, 19.7], [12.95, -2.13, 19.7], [2.96, 0.66, 19.69], [3.66, 3.53, 19.69], [9.62, 5.13, 19.69], [5.07, -1.48, 19.69], [5.98, 1.4, 19.69], [6.66, 4.48, 19.69], [1.62, 5.77, 19.69], [8.0, -0.73, 19.7], [4.53, 6.53, 19.69], [-0.0, 6.28, 21.84], [4.01, -0.76, 21.88], [2.68, 1.65, 21.89], [1.41, 3.98, 21.88], [2.77, 6.32, 21.88], [6.72, -0.77, 21.88], [5.36, 1.6, 22.01], [4.14, 3.97, 22.01], [5.53, 6.27, 21.89], [9.54, -0.8, 21.83], [8.1, 1.49, 21.89], [6.81, 3.85, 22.01], [8.18, 6.21, 21.88], [12.23, -0.75, 21.83], [10.84, 1.55, 21.83], [9.53, 3.86, 21.88], [7.42, 7.23, 12.51], [9.53, 4.98, 12.51], [4.85, -1.41, 12.5], [0.84, 2.9, 12.26], [1.66, 5.88, 12.49], [7.85, -0.69, 12.51], [2.85, 0.77, 12.51], [3.77, 3.65, 12.47], [4.56, 6.56, 12.5], [10.83, 0.01, 12.56], [5.76, 1.46, 12.5], [6.63, 4.3, 12.49], [8.7, 2.1, 12.52], [-1.75, 6.72, 13.62], [0.38, 4.59, 13.56], [1.16, 7.52, 13.64], [2.45, 2.44, 13.62], [3.29, 5.33, 13.64], [9.55, -1.19, 13.66], [4.54, 0.25, 13.68], [5.38, 3.14, 13.69], [6.2, 6.01, 13.67], [12.51, -0.5, 13.68], [7.46, 0.97, 13.7], [8.29, 3.83, 13.67], [10.43, 1.71, 13.62], [7.89, 5.54, 14.85], [10.02, 3.37, 14.82], [-0.06, 6.28, 14.81], [12.09, 1.23, 14.84], [2.03, 4.1, 14.78], [2.88, 7.01, 14.86], [3.29, -0.97, 14.86], [4.14, 1.94, 14.86], [4.96, 4.83, 14.86], [11.24, -1.7, 14.89], [6.22, -0.24, 14.85], [7.06, 2.66, 14.87], [9.15, 0.49, 14.88], [9.59, 5.07, 16.07], [11.69, 2.9, 16.07], [1.64, 5.79, 16.07], [2.9, 0.72, 16.1], [3.72, 3.62, 16.1], [4.55, 6.52, 16.1], [4.99, -1.46, 16.08], [5.82, 1.46, 16.11], [6.65, 4.34, 16.11], [12.93, -2.19, 16.09], [7.91, -0.72, 16.1], [8.76, 2.19, 16.09], [10.85, 0.01, 16.09], [8.36, 3.87, 17.34], [10.46, 1.7, 17.31], [0.41, 4.59, 17.32], [12.53, -0.49, 17.32], [2.49, 2.4, 17.32], [3.32, 5.3, 17.34], [9.18, 6.75, 17.33], [4.6, 0.23, 17.34], [5.42, 3.14, 17.38], [6.24, 6.04, 17.33], [6.67, -1.93, 17.33], [7.53, 0.98, 17.34], [9.59, -1.2, 17.32], [-4.04, 8.66, 1.38], [0.01, 1.55, 1.38], [-1.37, 3.92, 1.41], [-2.69, 6.33, 1.4], [-1.3, 8.67, 1.4], [2.74, 1.56, 1.37], [1.36, 3.9, 1.39], [0.03, 6.28, 1.44], [1.43, 8.61, 1.4], [5.5, 1.56, 1.37], [4.1, 3.89, 1.38], [2.77, 6.24, 1.4], [4.13, 8.62, 1.38], [8.2, 1.55, 1.37], [6.82, 3.93, 1.38], [5.48, 6.3, 1.37], [-2.66, 7.85, 3.58], [1.41, 0.79, 3.6], [0.02, 3.13, 3.57], [-1.32, 5.5, 3.61], [0.06, 7.86, 3.62], [4.13, 0.79, 3.61], [2.78, 3.13, 3.6], [1.42, 5.48, 3.6], [2.8, 7.83, 3.6], [6.86, 0.77, 3.61], [5.5, 3.13, 3.58], [4.15, 5.47, 3.6], [5.51, 7.84, 3.6], [9.57, 0.77, 3.6], [8.19, 3.12, 3.6], [6.85, 5.49, 3.6], [-1.29, 7.08, 5.8], [2.77, 0.02, 5.85], [1.43, 2.34, 5.8], [0.07, 4.69, 5.78], [1.46, 7.07, 5.8], [5.53, 0.01, 5.83], [4.14, 2.33, 5.84], [2.81, 4.68, 5.8], [4.17, 7.05, 5.82], [8.28, 0.01, 5.85], [6.88, 2.34, 5.84], [5.52, 4.68, 5.82], [6.86, 7.06, 5.81], [10.97, 0.01, 5.85], [9.6, 2.35, 5.8], [8.22, 4.7, 5.82], [0.12, 6.29, 7.98], [4.21, -0.77, 8.02], [1.46, 3.95, 7.91], [2.84, 6.23, 8.0], [6.94, -0.76, 8.02], [5.52, 1.55, 8.04], [4.16, 3.86, 8.01], [5.53, 6.22, 8.06], [9.64, -0.83, 8.05], [8.39, 1.59, 8.09], [6.88, 3.9, 8.03], [8.24, 6.32, 8.0], [12.33, -0.8, 8.05], [9.58, 4.01, 7.98], [1.42, 5.39, 10.15], [0.2, 7.78, 10.22], [4.23, 0.72, 10.34], [2.69, 3.01, 10.25], [4.13, 5.36, 10.32], [2.86, 7.69, 10.3], [6.96, 0.76, 10.34], [5.54, 3.07, 10.33], [6.95, 5.48, 10.31], [5.56, 7.75, 10.34], [9.56, 0.58, 10.5], [8.34, 3.14, 10.29], [-1.22, 5.53, 10.18], [-2.53, 7.81, 10.29], [1.46, 0.58, 10.46], [0.07, 2.2, 9.13], [2.72, 1.52, 8.09]]}, "notes_on_the_results": {"doubts": ["For Ti in place of Ir, with one Ir vacancy, at the interface: the host can rebuild around it into a structure that is 0.92 eV lower in r²SCAN, at the relaxations' settings. That was set aside, so its forms here are only metastable, and a route through rebuilt ones might have a lower top."]}, "run_times": ["search for forms and paths on the learned potential PET-MAD, 20 runs (107 to 187 atoms): 2 to 2,551 s each on 8 vCPUs (AMD EPYC, Intel Xeon).", "search for forms and paths on the learned potential PET-MAD, 2 runs (186 to 188 atoms): 10,032 to 17,105 s each on 16 vCPUs (AMD EPYC).", "force constants on the learned potential PET-MAD, from which DFT's optimiser starts, 20 runs (186 to 187 atoms): 57 to 484 s each on 8 vCPUs (AMD EPYC, Intel Xeon).", "r²SCAN relaxations of forms, paths and saddles in the DFT code, 21 runs (186 to 187 atoms): 20 to 160 s each on one H100.", "r²SCAN single point, with a search for lower electronic states, in the DFT code, 22 runs (107 to 187 atoms): 44 to 94 s each on one H100.", "PBEsol stresses of the perfect crystal, for its lattice, in the DFT code (1 atoms): 5 s on 16 vCPUs (AMD EPYC).", "PBEsol single point, with a search for lower electronic states, in the DFT code, 9 runs (107 to 187 atoms): 23 to 54 s each on one H100.", "RPBE stresses of the perfect crystal, for its lattice, in the DFT code (1 atoms): 5 s on 16 vCPUs (AMD EPYC).", "RPBE single point, with a search for lower electronic states, in the DFT code, 9 runs (107 to 187 atoms): 23 to 57 s each on one H100.", "r²SCAN single point, with a search for lower electronic states, in the DFT code, 2 runs (108 to 187 atoms): 49 to 126 s each on one H200.", "PBEsol single point, with a search for lower electronic states, in the DFT code, 2 runs (108 to 187 atoms): 20 to 70 s each on one H200.", "RPBE single point, with a search for lower electronic states, in the DFT code, 2 runs (108 to 187 atoms): 27 to 78 s each on one H200.", "r²SCAN relaxations of forms, paths and saddles in the DFT code, 10 runs (107 to 108 atoms): 241 to 1,097 s each on 8 vCPUs (AMD EPYC, AMD EPYC 9755)."]}